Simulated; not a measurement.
{"property": "segregation of a dopant, solute or vacancy to a planar fault", "host": "GaAs", "host_structure": "zinc-blende", "fault": "antiphase boundary on (1 1 0)", "guest": "Ti on a site of Ga, at a charge of +1", "series": ["Guests on sites of Ga at the antiphase boundary on (1 1 0) in zinc-blende GaAs"], "definition": "A segregation energy is that of the cell with the guest at a site, less that with it at the reference, 9.1 Å from the fault's middle. A negative one means that the fault binds the guest. The two elements change places across the boundary, so that as built like atoms bond, as many of each. As the clean fault relaxed, its two sides moved 0.3 Å sideways from the ideal structure's. The cell has a uniform background of opposite charge, and no free carriers. The record is for this charge alone, which needn't be the stable one.", "method": "r²SCAN in VASP 6.6.1, with plane waves and PAW, in a fixed periodic cell of 216 sites, in which the faults lie 18 Å apart and the guest 11.3 Å from its images. The learned potential PET-MAD, which knows no charge, relaxed 20 starts, with the guest or its neighbours pushed off each site. r²SCAN relaxed every atom, from each ideal site, shaken and without symmetry. It took the PAW files As, Ga and Ti_sv, and our own optimiser moved the atoms. Any Bader charges are critic2's, on VASP's grid, and any moments are within the PAW spheres. The plane waves had a cutoff of 350 eV, with Gaussian smearing of 0.01 eV, and energies are taken to zero width. The k-mesh was 2×2×1, shifted off Γ. Each final structure was run with and without spin, unless it had closed shells and a gap of over 0.4 eV, and the lower state kept. HSE06 and PBEsol repeated the main sites as single points on r²SCAN's structures, at 350 and 350 eV. The structures were scaled by 1.002 for PBEsol, which brings the pure host to that functional's own volume. HSE06 began from r²SCAN's spin, at the one k-point (¼, ¼, ¼) and with a coarser grid for the orbitals, and its energies add r²SCAN's change from those to its own mesh and grid. There is no spin–orbit coupling, and no vibration or temperature. Neighbours are listed out to 3.00 Å, or to 1.22 times the nearest one's distance if that is more. The clean fault's and the perfect crystal's values are from smaller cells, with their own meshes and cutoffs. VASP's warning BRMIX is harmless where it comes from starting a charged cell with neutral atoms' densities.", "known_errors": "No segregation energy has been checked against a measurement. Wider or longer cells moved ten guests' energies by 0.003 eV (3%) on average, and at most by 0.019. A search with about three times the starts, and harder shakes, changed one of 32 cases drawn at random by over 0.01 eV: an interstitial H, by 0.08. None of those guests had a lone pair. Any checks and tests that are quoted were made in another program, our DFT code, on like cells. On 33 cases in semiconductors, the two programs' segregation energies differed on average by 0.005 eV (2%) in r²SCAN and 0.004 (2%) in HSE06, and at most by 0.04 of 1.5 eV.", "segregation_energy_on_the_site_nearest_the_fault's_middle_eV": {"r2SCAN": 0.604, "HSE06": 0.528, "PBEsol": 0.629}, "agreement": "The methods agree on the sign. They span 0.101, or 17% of their mean size.", "lowest_site_near_the_fault": {"height_ang": -3.02, "segregation_energy_eV": {"r2SCAN": -0.041, "HSE06": -0.029, "PBEsol": -0.03}}, "sites": [{"height_ang": -0.95, "segregation_energy_eV": {"r2SCAN": 0.604, "HSE06": 0.528, "PBEsol": 0.629}, "r2SCAN": {"without_the_guest": {"neighbours_ang": "1 Ga at 2.415, 1 As at 2.460, 2 As at 2.480"}, "neighbours_ang": "1 As at 2.460, 2 As at 2.498, 1 Ga at 2.605", "move_off_the_site_ang": 0.2, "bader_charge_e": 1.4, "gap_on_a_mesh_that_misses_the_band_edges_eV": 0.3}}, {"height_ang": -3.02, "segregation_energy_eV": {"r2SCAN": -0.041, "HSE06": -0.029, "PBEsol": -0.03}, "r2SCAN": {"without_the_guest": {"neighbours_ang": "2 As at 2.452, 1 As at 2.465, 1 As at 2.487"}, "neighbours_ang": "2 As at 2.474, 1 As at 2.482, 1 As at 2.519", "move_off_the_site_ang": 0.03, "bader_charge_e": 1.5, "gap_on_a_mesh_that_misses_the_band_edges_eV": 0.28}}, {"height_ang": -5.05, "segregation_energy_eV": {"r2SCAN": -0.036}, "r2SCAN": {"without_the_guest": {"neighbours_ang": "1 As at 2.446, 1 As at 2.451, 2 As at 2.456"}, "neighbours_ang": "1 As at 2.466, 3 As at 2.479", "move_off_the_site_ang": 0.03, "bader_charge_e": 1.5, "gap_on_a_mesh_that_misses_the_band_edges_eV": 0.42}}, {"height_ang": -7.03, "segregation_energy_eV": {"r2SCAN": 0.008}, "r2SCAN": {"without_the_guest": {"neighbours_ang": "2 As at 2.455, 2 As at 2.462"}, "neighbours_ang": "2 As at 2.476, 2 As at 2.482", "move_off_the_site_ang": 0.01, "bader_charge_e": 1.5, "gap_on_a_mesh_that_misses_the_band_edges_eV": 0.42}}, {"height_ang": 9.05, "role": "the reference", "stands_at_eV": 0.0, "r2SCAN": {"without_the_guest": {"neighbours_ang": "4 As at 2.454"}, "neighbours_ang": "2 As at 2.474, 2 As at 2.478", "move_off_the_site_ang": 0.01, "bader_charge_e": 1.5, "gap_on_a_mesh_that_misses_the_band_edges_eV": 0.48}}], "clean_fault_r2SCAN": {"energy_mJ_per_m2": 497, "expansion_along_the_normal_ang": 0.044, "volume_for_each_site_ang3": 22.86}, "perfect_crystal_r2SCAN": {"space_group": "F-43m (216)", "unstrained_cell_to_which_the_indices_refer": {"a_ang": 5.672, "b_ang": 5.672, "c_ang": 5.672, "alpha": 90.0, "beta": 90.0, "gamma": 90.0}, "bulk_modulus_at_fixed_shape_and_sites_GPa": 74, "unstrained_gap_on_its_own_denser_mesh_eV": 0.98}, "structures_r2SCAN": {"about": "The atoms are those nearest the guest, in Å from it, with z along the fault's normal.", "cell_ang": [[0.0, 11.344, 0.0], [-12.032, 0.0, 0.0], [0.0, 0.0, 36.183]], "at_a_height_of_-0.95_ang": ["Ti 0.000 0.000 0.000", "As -0.002 -1.481 -1.964", "As 2.091 1.364 0.039", "As -2.094 1.362 0.038", "Ga -0.002 -1.677 1.993", "As 2.009 2.579 2.163", "As -2.013 2.578 2.162", "Ga -0.003 -0.018 -3.991", "Ga 2.017 2.849 -1.991", "Ga -2.022 2.849 -1.990", "Ga 2.048 -2.888 -1.940", "Ga -2.052 -2.887 -1.940", "Ga 4.056 -0.189 0.138", "Ga -4.060 -0.190 0.138", "As -0.003 -0.376 4.099", "As 2.010 -3.121 2.125", "As -2.015 -3.121 2.124", "Ga -0.002 4.031 2.032"], "at_the_reference": ["Ti 0.000 0.000 0.000", "As 0.000 1.439 -2.010", "As -0.001 1.439 2.013", "As 2.026 -1.427 0.001", "As -2.027 -1.426 0.001", "Ga 0.001 -0.011 -4.032", "Ga -0.002 -0.011 4.035", "Ga 4.038 0.033 0.002", "Ga -4.038 0.032 0.002", "Ga 2.009 -2.848 -2.045", "Ga 2.008 -2.847 2.048", "Ga -2.009 -2.848 -2.045", "Ga -2.010 -2.847 2.047", "Ga 2.034 2.867 -2.016", "Ga 2.033 2.866 2.019", "Ga -2.034 2.866 -2.016", "Ga -2.035 2.866 2.019"]}, "run_times": ["r²SCAN relaxation of the perfect crystal, in VASP (2 atoms): 119 s on 16 vCPUs (AMD EPYC).", "a search of a boundary's structures on the learned potential PET-MAD (36 atoms): 44 s on 16 vCPUs (AMD EPYC).", "r²SCAN relaxation of a fault, with single points of it and of the perfect crystal, in VASP (36 atoms): 2,932 s on 32 vCPUs (AMD EPYC).", "a search of a guest's sites and forms on the learned potential PET-MAD (216 atoms): 114 s on 16 vCPUs (AMD EPYC).", "r²SCAN runs of the wide cell without a guest, in VASP, 2 runs (216 atoms): 526 to 3,442 s each on 32 vCPUs (AMD EPYC, Intel Xeon).", "r²SCAN relaxation and single point of a guest at one site, in VASP, 5 runs (216 atoms): 2,951 to 8,110 s each on 32 vCPUs (AMD EPYC).", "HSE06 single points on r²SCAN's structures, in VASP, 3 runs (216 atoms): 2,717 to 3,900 s each on 32 vCPUs (AMD EPYC).", "PBEsol search for the perfect crystal's volume, in VASP (2 atoms): 22 s on 16 vCPUs (Intel Xeon).", "PBEsol single points on r²SCAN's structures, in VASP, 3 runs (216 atoms): 2,176 to 2,669 s each on 32 vCPUs (AMD EPYC)."]}